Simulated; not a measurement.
{"series": "Adsorption of CoCp(CO)2 on Si(111)", "what_changes": "how the surface is ended", "about": "These values are gathered from the members' own records, and the series may have further members that aren't given here. A pair of members is compared in the methods that have both. The methods disagree on it if two put it in opposite orders, each by more than any stated margin, and it's otherwise too close to tell if one is within that margin. Signs are counted likewise. A percentage is null where the mean size is within the margin. Agreement between methods doesn't show that they're right.", "quantities": [{"quantity": "adsorption energy, in eV", "methods_and_checks": ["Plane-wave PAW DFT, with one adsorbate in a periodic slab's cell. A learned potential proposed the poses, r²SCAN+rVV10 relaxed the best, and the other functionals took its lowest structure, which they relaxed again on metals and left as it was elsewhere, so another form may be lower in them. Each value is for the lowest structure found in which the adsorbate stays whole, counted from the clean slab and the free adsorbate, and is negative for binding. A member that reacted in every start, or in effect in its lowest structure, is missing. Reactions weren't searched for and no barrier was calculated, so a member with no remark on a lower product may be only metastable too. Members can also differ in their cell, as each one's coverage shows, and unlike surfaces in their slab's thickness and in how fully they're ended."], "members": [{"member": "Si(111), with one CH₃ on each top Si atom", "note": "0.9 per nm²; no bond to the surface; its class is unchecked against measurements", "r²SCAN+rVV10": -0.44, "rev-vdW-DF2": -0.37, "RPBE-D3": -0.39, "HSE06-D3": -0.43, "ωB97M-V": -0.47}, {"member": "Si(111), with one Cl on each top Si atom", "note": "0.9 per nm²; no bond to the surface; its class is unchecked against measurements", "r²SCAN+rVV10": -0.44, "rev-vdW-DF2": -0.38, "RPBE-D3": -0.39, "HSE06-D3": -0.45, "ωB97M-V": -0.47}, {"member": "Si(111), with one H on each top Si atom", "note": "0.9 per nm²; no bond to the surface; its class is unchecked against measurements", "r²SCAN+rVV10": -0.38, "rev-vdW-DF2": -0.37, "RPBE-D3": -0.38, "HSE06-D3": -0.49, "ωB97M-V": -0.45}], "agreement": {"margin": 0.05, "all methods": {"on_each_member's_sign": {"agree": 3, "disagree": 0}, "on_each_pair's_order": {"agree": 0, "disagree": 1, "too_close_to_tell": 2}}, "rev-vdW-DF2 against r²SCAN+rVV10": {"on_each_member's_sign": {"agree": 3, "disagree": 0}, "on_each_pair's_order": {"agree": 0, "disagree": 0, "too_close_to_tell": 3}, "mean_difference": 0.0467, "mean_absolute_difference_as_percent_of_the_mean_size": 11.1, "mean_absolute_difference_in_changes_between_members_as_percent_of_their_mean_size": null}, "RPBE-D3 against r²SCAN+rVV10": {"on_each_member's_sign": {"agree": 3, "disagree": 0}, "on_each_pair's_order": {"agree": 0, "disagree": 0, "too_close_to_tell": 3}, "mean_difference": 0.0333, "mean_absolute_difference_as_percent_of_the_mean_size": 7.9, "mean_absolute_difference_in_changes_between_members_as_percent_of_their_mean_size": null}, "HSE06-D3 against r²SCAN+rVV10": {"on_each_member's_sign": {"agree": 3, "disagree": 0}, "on_each_pair's_order": {"agree": 0, "disagree": 1, "too_close_to_tell": 2}, "mean_difference": -0.0367, "mean_absolute_difference_as_percent_of_the_mean_size": 10.3, "mean_absolute_difference_in_changes_between_members_as_percent_of_their_mean_size": null}, "ωB97M-V against r²SCAN+rVV10": {"on_each_member's_sign": {"agree": 3, "disagree": 0}, "on_each_pair's_order": {"agree": 0, "disagree": 0, "too_close_to_tell": 3}, "mean_difference": -0.0433, "mean_absolute_difference_as_percent_of_the_mean_size": 10.3, "mean_absolute_difference_in_changes_between_members_as_percent_of_their_mean_size": null}}}]}